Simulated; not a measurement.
{"material": "Pm-3m HfIr₃(110) on Fm-3m CdO(100)", "family": "metals on semiconductors and insulators", "design": {"substrate": "CdO", "film": "HfIr3", "fit": 1}, "method": "One abrupt interface between two stoichiometric slabs in vacuum, at 0 K, with the film strained to the substrate. Each crystal was relaxed beforehand in r²SCAN+rVV10 in VASP. The learned potential PET-MAD ranked its faces and endings, and with D3 chose the arrangement, and but for a ferromagnet set the film's thinning and inner displacements and each slab's far face, which DFT holds as they are. r²SCAN+rVV10 in our DFT code (PAW, 480 eV, dipole correction) relaxed up to 6 Å on each side of the interface, and the same atoms of each slab alone, for up to three pairs of endings. The values are those of the pair with the highest work of separation less what its two cuts cost in the potential. Band edges are those of the unstrained bulk crystals in HSE06, plus any spin–orbit shift from r²SCAN in VASP, lined up by the atoms' potentials in each slab's middle, and followed to the interface along any field there.", "check_against_measurements": {"summary": "The barriers were compared with published measurements on 249 pairs, whatever face was measured and with a pair's two barriers related by its measured gap, and were 0.45 eV off for electrons and 0.53 for holes (root mean square), with the largest misses on wide gaps. Their differences between two substrates under one metal beat predicting none, though for electrons only narrowly without the gaps of over 5 eV, but those between two metals on one substrate didn't: they were 0.44 eV off against 0.38, though 70% of those measured at 0.2 eV or more had the right sign. The works were compared with those of 62 pairs, mostly from liquid drops on ceramics or glass and then raised by 28% (the median by which the solid metals' calculated surface energies exceed their liquids' measured surface tensions), and were 0.76 J/m² too high on average, most of all on nitrides, SiC and diamond, and their differences were worse than predicting none (1.04 against 0.54 J/m²). The dipole is unchecked. Where two metals' barriers were calculated to differ by 0.65 eV or more, the measured difference was typically a third of that, so a ranking of metals is the calculation's, and may not hold in real contacts. The 25 electron barriers that were calculated at 0.6 eV or less, with 1.5 eV or more for holes, were 0.5 eV too low on average. About a fifth of the library was added after this comparison: most of its magnets, ordered alloys and semimetals, every crystal of over 24 atoms, and those with Pr, Nd or a noble gas. Eleven electron barriers with those metals, seven of them Cr's, were then 0.77 eV off, or 0.43 without Cr on BN, which was 2.2 eV too low. Three more were stopped unfinished.", "properties": {"electron barrier": {"bar": "missed, with an error in a change of substrate of 0.63 eV, against a bar of 0.40 and 1.31 for predicting no change", "least_change_taken_as_resolved": "0.65 eV"}, "hole barrier": {"bar": "missed, with an error in a change of substrate of 0.80 eV, against a bar of 0.40 and 1.71 for predicting no change", "least_change_taken_as_resolved": "0.8 eV"}}, "failed": {"a barrier's change between two metals on one substrate": "an error of 0.44 eV, against a bar of 0.40 and 0.38 for predicting no change", "work of separation": "an error in a change of 1.04 J/m², against a bar of 0.45 and 0.54 for predicting no change"}}, "known_limit": "Against measurements of liquid metals on crystals with a gap, this method's works of separation did worse than predicting no change. They are those of ideal, clean faces, and can be many times the measured ones, above all on diamond, SiC and nitrides. Where a line on other endings gives only their values, their warnings weren't printed. Such an ending may have a field, charge in its bands, next to no gap or rearranged atoms, as about half of those in a test of junctions did. Our DFT code often warns that a k-mesh, which is shifted off Γ, lacks the crystal's symmetry. For 107 bulk crystals with that warning, the HSE06 gaps were within 0.1 eV of VASP's. Its effect on the slabs is untested.", "warnings": ["Nothing tests whether the two crystals would react, or whether this interface could be grown. Other faces, endings or oxygen contents can give very different values."], "caution": "Some of these results are doubtful; see the notes after them.", "substrate": {"formula": "CdO", "space_group": "Fm-3m", "lattice_lengths_A": [4.706, 4.706, 4.706], "face": "(100)", "cells_in_the_ending": 1, "outer_planes_before_relaxing": "CdO, CdO at 2.4 Å", "hse06_gap_eV": 0.88, "spin_orbit_coupling_included": true, "bare_ionisation_energy_eV": 5.72, "bare_electron_affinity_eV": 4.84}, "film": {"formula": "HfIr3", "space_group": "Pm-3m", "lattice_lengths_A": [3.926, 3.926, 3.926], "face": "(110)", "cells_in_the_ending": 1, "outer_planes_before_relaxing": "HfIr, Ir₂ at 1.4 Å, HfIr at 2.8 Å", "bare_work_function_eV": 4.12}, "fit": "3 cells of HfIr₃(110) on 6 of CdO(100), with [1-11] along [011], in 66.4 Å² and 180 atoms; the film is strained by +3.8% and −2.1% in the plane and −0.2% along its normal", "values": {"electron_barrier_eV": -1.15, "hole_barrier_eV": 2.03, "work_of_separation_J_per_m2": 2.14, "shortest_distance_across_A": 2.04, "interface_dipole_eV": 0.43}, "standard_errors": {"electron_barrier_eV": 1.15, "hole_barrier_eV": 1.15}, "definitions": {"electron_barrier_eV": "The substrate's conduction edge less the Fermi level.", "hole_barrier_eV": "The Fermi level less the substrate's valence edge.", "work_of_separation_J_per_m2": "The energy to part the interface into two relaxed slabs, with the film still strained.", "shortest_distance_across_A": "The shortest distance between an atom of the substrate and one of the film.", "interface_dipole_eV": "How far joining raises the film's levels against the substrate's, from where a common vacuum level puts them.", "standard_errors": "Rough allowances for tied endings, a field in a slab or charge in r²SCAN's bands. They aren't statistical, and leave out the method's own error."}, "search": ["the learned potential PET-MAD, with D3's dispersion, relaxed 32 placings of 2 pairs of endings, and has a work of separation of 2.33 J/m² for this one", "CdO ends, before relaxing and in one cell of its face, in CdO, CdO at 2.4 Å", "HfIr₃ ends, before relaxing and in one cell of its face, in HfIr, Ir₂ at 1.4 Å, HfIr at 2.8 Å"], "other_endings": ["in the same DFT with HfIr₃ ending in Ir₂, HfIr at 1.4 Å, Ir₂ at 2.8 Å, which ranks 0.26 J/m² behind: electron barrier −1.11 eV, hole barrier 1.99 eV, dipole +1.04 eV and work of separation 1.88 J/m²"], "bonding": "shortest distance across 2.04 Å (Hf–O, the film's atom first); contacts within 1.17 times their covalent radii and 0.7 Å of both atoms' shortest: Hf–O 4.5 per nm² at 2.04 Å, Ir–Cd 6.0 per nm² at 2.74–2.94 Å", "structure": {"cell_A": [[6.655, 0.0, 0.0], [0.0, 9.982, 0.0], [0.0, 0.0, 50.4]], "symbols": "Cd O Cd O Cd O Cd O Cd O Cd O Cd O Cd O Cd O Cd O Cd O Cd O Cd O Cd O Cd O Cd O Cd O Cd O Cd O Cd O Cd O Cd O Cd O Cd O Cd O Cd O Cd O Cd O Cd O Cd O Cd O Cd O Cd O Cd O Cd O Cd O Cd O Cd O Cd O Cd O Cd O Cd O Cd O Cd O Cd O Cd O Cd O Cd O Cd O Cd O Cd O Cd O Cd O Cd O Cd O Cd O Cd O Cd O Cd O Cd O Ir Ir Hf Ir Ir Ir Hf Ir Ir Ir Hf Ir Ir Ir Hf Ir Ir Ir Hf Ir Ir Ir Hf Ir Ir Ir Hf Ir Ir Ir Hf Ir Ir Ir Hf Ir Ir Ir Hf Ir Ir Ir Hf Ir Ir Ir Hf Ir Ir Ir Hf Ir Ir Ir Hf Ir Ir Ir Hf Ir", "substrate_atoms": 120, "positions_from_the_learned_potential_A": [[1.66, 1.66, 7.26], [6.65, 9.98, 7.25], [6.65, 9.98, 9.58], [1.66, 1.66, 9.59], [1.66, 1.66, 11.92], [0.0, 0.0, 11.92], [0.0, 0.0, 14.27], [1.66, 1.66, 14.27], [1.66, 1.66, 16.63], [0.0, 0.0, 16.63], [0.0, 0.0, 18.98], [1.66, 1.66, 18.98], [1.66, 1.66, 21.33], [0.0, 0.0, 21.33], [0.0, 0.0, 23.68], [1.66, 1.66, 23.68], [1.64, 1.67, 25.99], [6.63, 9.97, 26.06], [6.63, 9.91, 28.33], [1.24, 1.74, 28.88], [1.66, 4.99, 7.26], [6.65, 3.33, 7.25], [6.65, 3.33, 9.58], [1.66, 4.99, 9.59], [1.66, 4.99, 11.92], [0.0, 3.33, 11.92], [0.0, 3.33, 14.27], [1.66, 4.99, 14.27], [1.66, 4.99, 16.63], [0.0, 3.33, 16.63], [0.0, 3.33, 18.98], [1.66, 4.99, 18.98], [1.66, 4.99, 21.33], [0.0, 3.33, 21.33], [0.0, 3.33, 23.68], [1.66, 4.99, 23.68], [1.69, 4.99, 25.99], [0.08, 3.35, 26.17], [6.54, 3.49, 28.48], [2.06, 4.89, 28.87], [1.66, 8.32, 7.26], [6.65, 6.65, 7.25], [6.65, 6.65, 9.58], [1.66, 8.32, 9.59], [1.66, 8.32, 11.92], [0.0, 6.65, 11.92], [0.0, 6.65, 14.27], [1.66, 8.32, 14.27], [1.66, 8.32, 16.63], [0.0, 6.65, 16.63], [0.0, 6.65, 18.98], [1.66, 8.32, 18.98], [1.66, 8.32, 21.33], [0.0, 6.65, 21.33], [0.0, 6.65, 23.68], [1.66, 8.32, 23.68], [1.66, 8.32, 25.95], [0.02, 6.65, 26.08], [0.06, 6.66, 28.36], [1.66, 8.32, 28.22], [4.99, 1.66, 7.26], [3.33, 9.98, 7.25], [3.32, 9.98, 9.58], [4.99, 1.66, 9.59], [4.99, 1.66, 11.92], [3.33, 0.0, 11.92], [3.33, 0.0, 14.27], [4.99, 1.66, 14.27], [4.99, 1.66, 16.63], [3.33, 0.0, 16.63], [3.33, 0.0, 18.98], [4.99, 1.66, 18.98], [4.99, 1.66, 21.33], [3.33, 0.0, 21.33], [3.33, 0.0, 23.68], [4.99, 1.66, 23.68], [4.99, 1.68, 25.99], [3.3, 0.01, 26.08], [3.26, 0.01, 28.37], [4.93, 1.52, 28.24], [4.99, 4.99, 7.26], [3.33, 3.33, 7.25], [3.32, 3.33, 9.58], [4.99, 4.99, 9.59], [4.99, 4.99, 11.92], [3.33, 3.33, 11.92], [3.33, 3.33, 14.27], [4.99, 4.99, 14.27], [4.99, 4.99, 16.63], [3.33, 3.33, 16.63], [3.33, 3.33, 18.98], [4.99, 4.99, 18.98], [4.99, 4.99, 21.33], [3.33, 3.33, 21.33], [3.33, 3.33, 23.68], [4.99, 4.99, 23.68], [5.0, 4.98, 25.98], [3.25, 3.31, 26.15], [3.48, 3.19, 28.45], [5.05, 5.12, 28.23], [4.99, 8.32, 7.26], [3.33, 6.65, 7.25], [3.32, 6.65, 9.58], [4.99, 8.32, 9.59], [4.99, 8.32, 11.92], [3.33, 6.65, 11.92], [3.33, 6.65, 14.27], [4.99, 8.32, 14.27], [4.99, 8.32, 16.63], [3.33, 6.65, 16.63], [3.33, 6.65, 18.98], [4.99, 8.32, 18.98], [4.99, 8.32, 21.33], [3.33, 6.65, 21.33], [3.33, 6.65, 23.68], [4.99, 8.32, 23.68], [4.99, 8.32, 25.96], [3.35, 6.66, 26.07], [3.34, 6.72, 28.34], [4.98, 8.32, 28.76], [4.97, 0.8, 43.15], [2.74, 2.45, 43.15], [0.52, 1.64, 41.89], [2.74, 9.95, 41.99], [2.74, 2.48, 40.52], [4.96, 0.78, 40.52], [2.74, 9.95, 39.15], [0.52, 1.63, 39.14], [4.96, 0.8, 37.76], [2.74, 2.46, 37.76], [0.52, 1.63, 36.37], [2.74, 9.95, 36.37], [2.74, 2.47, 34.98], [4.97, 0.8, 34.98], [2.75, 9.95, 33.67], [0.53, 1.63, 33.6], [4.96, 0.81, 32.19], [2.76, 2.45, 32.2], [0.61, 1.67, 30.83], [2.77, 9.92, 31.04], [0.53, 4.13, 43.15], [4.96, 5.78, 43.15], [2.74, 4.96, 41.89], [4.96, 3.3, 41.99], [4.96, 5.81, 40.52], [0.52, 4.11, 40.52], [4.96, 3.3, 39.15], [2.74, 4.96, 39.14], [0.52, 4.13, 37.76], [4.96, 5.79, 37.76], [2.74, 4.96, 36.37], [4.96, 3.29, 36.37], [4.95, 5.78, 34.98], [0.53, 4.12, 34.98], [4.96, 3.3, 33.65], [2.73, 4.95, 33.6], [0.5, 4.13, 32.19], [4.95, 5.77, 32.19], [2.66, 4.93, 30.83], [4.96, 3.29, 30.95], [2.75, 7.46, 43.15], [0.52, 9.11, 43.15], [4.96, 8.29, 41.89], [0.52, 6.63, 41.99], [0.52, 9.14, 40.52], [2.74, 7.43, 40.52], [0.52, 6.62, 39.15], [4.96, 8.29, 39.14], [2.74, 7.45, 37.76], [0.52, 9.12, 37.76], [4.96, 8.29, 36.37], [0.52, 6.62, 36.37], [0.52, 9.12, 34.98], [2.75, 7.45, 34.97], [0.51, 6.63, 33.68], [4.96, 8.28, 33.59], [2.74, 7.44, 32.17], [0.53, 9.12, 32.17], [4.97, 8.29, 30.81], [0.5, 6.64, 31.04]], "relaxed_positions_A": [[1.66, 1.66, 7.26], [6.65, 9.98, 7.25], [6.65, 9.98, 9.58], [1.66, 1.66, 9.59], [1.66, 1.66, 11.92], [0.0, 0.0, 11.92], [0.0, 0.0, 14.27], [1.66, 1.66, 14.27], [1.66, 1.66, 16.63], [0.0, 0.0, 16.63], [0.0, 0.0, 18.98], [1.66, 1.66, 18.98], [1.66, 1.66, 21.33], [0.0, 0.0, 21.33], [0.0, 0.0, 23.68], [1.66, 1.66, 23.68], [1.64, 1.67, 26.01], [6.63, 9.98, 26.05], [6.61, 9.91, 28.32], [1.21, 1.74, 28.89], [1.66, 4.99, 7.26], [6.65, 3.33, 7.25], [6.65, 3.33, 9.58], [1.66, 4.99, 9.59], [1.66, 4.99, 11.92], [0.0, 3.33, 11.92], [0.0, 3.33, 14.27], [1.66, 4.99, 14.27], [1.66, 4.99, 16.63], [0.0, 3.33, 16.63], [0.0, 3.33, 18.98], [1.66, 4.99, 18.98], [1.66, 4.99, 21.33], [0.0, 3.33, 21.33], [0.0, 3.33, 23.68], [1.66, 4.99, 23.68], [1.68, 4.98, 26.01], [0.08, 3.34, 26.16], [6.52, 3.49, 28.5], [2.09, 4.88, 28.88], [1.66, 8.32, 7.26], [6.65, 6.65, 7.25], [6.65, 6.65, 9.58], [1.66, 8.32, 9.59], [1.66, 8.32, 11.92], [0.0, 6.65, 11.92], [0.0, 6.65, 14.27], [1.66, 8.32, 14.27], [1.66, 8.32, 16.63], [0.0, 6.65, 16.63], [0.0, 6.65, 18.98], [1.66, 8.32, 18.98], [1.66, 8.32, 21.33], [0.0, 6.65, 21.33], [0.0, 6.65, 23.68], [1.66, 8.32, 23.68], [1.66, 8.32, 25.96], [0.02, 6.66, 26.07], [0.07, 6.66, 28.37], [1.66, 8.31, 28.21], [4.99, 1.66, 7.26], [3.33, 9.98, 7.25], [3.32, 9.98, 9.58], [4.99, 1.66, 9.59], [4.99, 1.66, 11.92], [3.33, 0.0, 11.92], [3.33, 0.0, 14.27], [4.99, 1.66, 14.27], [4.99, 1.66, 16.63], [3.33, 0.0, 16.63], [3.33, 0.0, 18.98], [4.99, 1.66, 18.98], [4.99, 1.66, 21.33], [3.33, 0.0, 21.33], [3.33, 0.0, 23.68], [4.99, 1.66, 23.68], [4.99, 1.68, 25.99], [3.3, -0.0, 26.07], [3.24, -0.0, 28.38], [4.89, 1.49, 28.21], [4.99, 4.99, 7.26], [3.33, 3.33, 7.25], [3.32, 3.33, 9.58], [4.99, 4.99, 9.59], [4.99, 4.99, 11.92], [3.33, 3.33, 11.92], [3.33, 3.33, 14.27], [4.99, 4.99, 14.27], [4.99, 4.99, 16.63], [3.33, 3.33, 16.63], [3.33, 3.33, 18.98], [4.99, 4.99, 18.98], [4.99, 4.99, 21.33], [3.33, 3.33, 21.33], [3.33, 3.33, 23.68], [4.99, 4.99, 23.68], [5.0, 4.97, 25.98], [3.25, 3.31, 26.15], [3.5, 3.18, 28.47], [5.07, 5.14, 28.21], [4.99, 8.32, 7.26], [3.33, 6.65, 7.25], [3.32, 6.65, 9.58], [4.99, 8.32, 9.59], [4.99, 8.32, 11.92], [3.33, 6.65, 11.92], [3.33, 6.65, 14.27], [4.99, 8.32, 14.27], [4.99, 8.32, 16.63], [3.33, 6.65, 16.63], [3.33, 6.65, 18.98], [4.99, 8.32, 18.98], [4.99, 8.32, 21.33], [3.33, 6.65, 21.33], [3.33, 6.65, 23.68], [4.99, 8.32, 23.68], [4.98, 8.32, 25.97], [3.34, 6.66, 26.05], [3.34, 6.71, 28.33], [4.98, 8.31, 28.77], [4.98, 0.81, 43.18], [2.75, 2.46, 43.18], [0.53, 1.64, 41.92], [2.75, 9.96, 42.01], [2.75, 2.49, 40.55], [4.97, 0.79, 40.55], [2.75, 9.96, 39.18], [0.53, 1.64, 39.16], [4.97, 0.81, 37.78], [2.75, 2.47, 37.78], [0.53, 1.64, 36.4], [2.75, 9.96, 36.4], [2.75, 2.48, 35.02], [4.98, 0.81, 35.01], [2.76, 9.95, 33.71], [0.54, 1.64, 33.62], [4.98, 0.81, 32.2], [2.78, 2.46, 32.22], [0.63, 1.67, 30.84], [2.77, 9.92, 31.08], [0.54, 4.14, 43.18], [4.96, 5.79, 43.18], [2.75, 4.97, 41.92], [4.97, 3.31, 42.01], [4.97, 5.82, 40.55], [0.53, 4.11, 40.55], [4.97, 3.3, 39.18], [2.75, 4.96, 39.16], [0.53, 4.13, 37.78], [4.97, 5.79, 37.78], [2.75, 4.96, 36.4], [4.97, 3.3, 36.4], [4.96, 5.79, 35.01], [0.53, 4.12, 35.02], [4.97, 3.3, 33.68], [2.74, 4.96, 33.62], [0.51, 4.14, 32.22], [4.96, 5.79, 32.2], [2.66, 4.93, 30.84], [4.97, 3.3, 30.99], [2.76, 7.46, 43.18], [0.53, 9.11, 43.18], [4.96, 8.3, 41.92], [0.53, 6.63, 42.01], [0.53, 9.14, 40.55], [2.75, 7.44, 40.55], [0.53, 6.63, 39.18], [4.97, 8.29, 39.16], [2.75, 7.46, 37.78], [0.53, 9.12, 37.78], [4.97, 8.29, 36.4], [0.53, 6.63, 36.4], [0.53, 9.13, 35.01], [2.75, 7.45, 35.01], [0.53, 6.63, 33.71], [4.97, 8.29, 33.62], [2.75, 7.44, 32.2], [0.53, 9.14, 32.21], [4.97, 8.3, 30.81], [0.51, 6.66, 31.08]], "largest_force_eV_per_A": 0.012}, "notes_on_the_results": {"warnings": ["r²SCAN all but closes CdO's gap, so its edges are less sure.", "The Fermi level has reached r²SCAN's own conduction band, whose carriers hold it back, so the barriers are less sure. The edges are read just behind the relaxed atoms.", "A negative barrier's size isn't reliable, since the edges were corrected after the charge had settled, and the k-mesh misses the band's extremum. It means that there is little or no barrier, and that the other is about the gap."]}, "run_times": ["structure search with the learned potential PET-MAD and D3 (180 atoms): 226 s on 16 vCPUs (AMD EPYC).", "r²SCAN+rVV10 potentials and edges of a bulk crystal in our DFT code (2 atoms): 6 s on 16 vCPUs (AMD EPYC).", "HSE06 band edges of a bulk crystal in our DFT code (2 atoms): 5 s on 16 vCPUs (AMD EPYC).", "r²SCAN+rVV10 relaxation of a slab in our DFT code, 5 runs (60 to 180 atoms): 60 to 932 s each on 16 vCPUs (AMD EPYC, Intel Xeon).", "r²SCAN+rVV10 single point of a slab in our DFT code, 2 runs (180 atoms): 622 to 717 s each on 60 vCPUs (AMD EPYC).", "r²SCAN+rVV10 single point of a slab in our DFT code, 3 runs (60 to 120 atoms): 110 to 182 s each on 16 vCPUs (AMD EPYC)."]}